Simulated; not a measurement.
{"subject": "a clean grain boundary", "material": "NiAl (CsCl type)", "boundary": "Σ3 (11-1)/(-1-15)[1-10] asymmetric tilt boundary", "method": "Plane-wave PAW DFT in our DFT code, at 0 K, without vibrations or spin–orbit coupling. The cell is a periodic bicrystal of 94 atoms, with two equivalent boundaries about 13 Å apart. r²SCAN relaxed its atoms (to 0.01 eV/Å, from a shaken start in place of the program's test for saddles) and its third vector, with the other two held at r²SCAN's bulk lattice. The boundary's energy is the bicrystal's excess over the perfect crystal, on the same k-points in the plane. The work of separation is the energy to part one boundary into two faces in the same repeat, so it has no plastic work and no larger reconstruction. The faces are as the cut leaves them, and may keep part of the boundary. r²SCAN relaxed the faces on a coarser mesh, and their energy is on the bicrystal's. The values in PBEsol and RPBE are single points on r²SCAN's structures, scaled evenly to each method's own bulk volume. The bicrystal's mesh has 72 k-points, a Gaussian smearing of 0.15 eV is extrapolated to none, and the smooth cutoff's middle is 480 eV in r²SCAN, 450 eV in PBEsol and 450 eV in RPBE. The search for lower electronic states was on for these energies.", "search": "Potentials only proposed the structures. 1,300 trials, many with annealing, varied the grains' slide and the boundary's number of atoms, in repeats of up to 2 coincidence cells, at the crystal's own composition. Most ran on the learned potential NEP89, and the learned potential PET-MAD ranked the best. The first two searches, which were independent, ended on the same energy. r²SCAN relaxed 4 candidates, and this is the lowest that ended soundly, or the simplest within 0.003 J/m² plus 0.7% of it. The cut is the weakest that the potential found among 71 flat and wavy ones, with the two weakest compared in r²SCAN.", "lab_check": "Our energies of conducting compounds' boundaries have no lab check, as we found no usable measurement.", "our_tests": "These are of samples from all our crystals. Of 62 boundaries searched again, about three times as long and from other seeds, 4 fell by 3 to 5% in energy and no other by over 1%. In 30, grains 1.7 times as thick changed the energy by 1.3% on average (at most 6.5%), and the excess volume by 0.03 Å (10% of its mean). Relaxing 13 again, with no symmetry and the program's own tolerances and test for saddles, left 12 within 0.5%, while one grain of the other transformed. On six, VASP's r²SCAN was within 3% of our DFT code's in the work of separation, and in the energy within 4%, or 0.003 J/m² for a twin of 0.02.", "doubts": ["Its work of separation is an upper bound, as a larger repeat or a further search may find a weaker cut."], "geometry": {"disorientation_deg": 60.0, "lower_grain's_directions": {"x": "[1-10]", "y": "[-1-1-2]"}, "r²SCAN_lattice_constants_A": [2.864, 2.864, 2.864], "in_series": ["the misorientation of the (111) twin, on other planes through [1-10], at 70.5° (the plane's inclination to (111))"]}, "boundary_energy_J_m2": {"r²SCAN": 0.619, "PBEsol": 0.573, "RPBE": 0.512}, "work_of_separation_J_m2": {"r²SCAN": 4.01, "PBEsol": 4.1, "RPBE": 3.23}, "agreement": "The methods agree on the sign of the boundary's energy, and span 17% of r²SCAN's value. The methods agree on the sign of the work of separation, and span 22% of r²SCAN's value.", "r²SCAN_form": {"about": "A bond joins unlike atoms within 3.1 Å, so any between like atoms go uncounted. An atom is disturbed if its nearest shells, of twelve or more atoms, lie, as a root mean square, over a tenth of the shortest bond from their places in either grain. A hole's radius is the distance from its middle to the nearest nucleus. Counts are for one boundary.", "excess_volume_A3_per_A2": 0.17, "repeat_in_coincidence_cells": 1, "repeat's_area_A2": 42.6, "the_boundary's_plane_is": "no mirror or glide plane", "disturbed_atoms_per_nm2": 37.5, "net_bonds_missing_per_nm2": 11.7, "bonds_cut_in_separation_per_nm2": 37.5, "shortest_distances_A": {"bicrystal": {"Al–Al": 2.6, "Al–Ni": 2.34, "Ni–Ni": 2.44}, "bulk": {"Al–Al": 2.86, "Al–Ni": 2.48, "Ni–Ni": 2.86}}, "roomiest_hole's_radius_A": {"bicrystal": 2.03, "bulk": 1.6}}, "r²SCAN_sites": {"about": "The 12 most disturbed of the boundary's unlike sites, and then the bulk's.", "columns": ["element", "height_over_the_boundary_A", "in_each_repeat", "bonds", "shortest_bond_A", "mean_bond_A", "voronoi_volume_A3"], "rows": [["Ni", 0.92, 1, 8, 2.44, 2.52, 12.1], ["Ni", -0.72, 1, 8, 2.43, 2.53, 12.0], ["Al", 0.08, 1, 8, 2.44, 2.51, 12.1], ["Ni", -0.1, 1, 7, 2.34, 2.55, 11.6], ["Al", -0.17, 1, 6, 2.38, 2.44, 12.9], ["Al", -1.49, 1, 9, 2.49, 2.57, 12.9], ["Ni", -0.95, 1, 7, 2.38, 2.47, 11.7], ["Al", 1.57, 1, 7, 2.48, 2.55, 13.9], ["Ni", -0.97, 1, 7, 2.4, 2.45, 11.8], ["Al", -1.79, 1, 8, 2.41, 2.52, 11.8], ["Al", 2.42, 1, 7, 2.42, 2.47, 12.0], ["Ni", -2.54, 1, 7, 2.42, 2.47, 11.7], ["Ni", "bulk", null, 8, 2.48, 2.48, 11.7], ["Al", "bulk", null, 8, 2.48, 2.48, 11.7]]}, "r²SCAN_other_forms": [{"repeat_in_coincidence_cells": 2, "boundary_energy_J_m2": 0.726, "excess_volume_A3_per_A2": 0.18}, {"repeat_in_coincidence_cells": 1, "boundary_energy_J_m2": 0.828, "excess_volume_A3_per_A2": 0.23}], "r²SCAN_structure": {"about": "The relaxed bicrystal, in Cartesian Å. One boundary lies at z = 13.12, and the other at about 0.", "cell": [[4.05, 0.0, 0.0], [-2.025, 10.522, 0.0], [0.0, 3.094, 26.242]], "atoms": ["Ni 2.02 2.59 0.53", "Ni 2.02 9.27 0.76", "Ni 0.00 5.81 0.79", "Al 0.00 10.64 1.30", "Al 2.02 7.01 1.53", "Al 0.00 3.46 1.60", "Ni 2.02 4.68 2.29", "Ni 0.00 1.10 2.36", "Ni 0.00 8.23 2.37", "Al 2.02 2.32 3.12", "Al 0.00 5.85 3.19", "Al 2.02 9.35 3.19", "Ni 0.00 10.53 3.95", "Ni 2.02 7.02 4.00", "Ni 0.00 3.50 4.01", "Al 0.00 1.16 4.80", "Al 2.02 4.67 4.80", "Al 0.00 8.19 4.83", "Ni 2.02 2.34 5.63", "Ni 0.00 5.84 5.65", "Ni 2.02 9.36 5.66", "Al 0.00 3.50 6.46", "Al 0.00 10.52 6.47", "Al 2.02 7.02 6.47", "Ni 0.00 1.16 7.27", "Ni 2.02 4.68 7.28", "Ni 0.00 8.18 7.31", "Al 2.02 2.33 8.10", "Al 0.00 5.85 8.13", "Al 2.02 9.36 8.13", "Ni 2.02 7.02 8.93", "Ni 0.00 3.51 8.93", "Ni 0.00 10.52 8.99", "Al 2.02 4.67 9.75", "Al 0.00 1.17 9.75", "Al 0.00 8.20 9.82", "Ni 2.02 2.29 10.57", "Ni 2.02 9.42 10.58", "Ni 0.00 5.84 10.65", "Al 2.02 7.06 11.34", "Al 0.00 3.51 11.41", "Al 0.00 10.40 11.63", "Ni 2.02 4.71 12.15", "Ni 2.02 11.78 12.17", "Ni 0.00 7.93 12.40", "Al 2.02 2.38 12.95", "Ni 2.02 9.48 13.02", "Al 0.00 5.58 13.20", "Al 2.02 7.32 13.93", "Ni 0.00 3.20 14.04", "Al 0.00 9.39 14.35", "Ni 2.02 4.97 14.66", "Al 2.02 11.33 14.69", "Ni 0.00 6.99 15.20", "Al 2.02 2.70 15.54", "Ni 2.02 9.03 15.71", "Al 0.00 4.66 16.01", "Ni 0.00 10.90 16.29", "Al 2.02 6.61 16.57", "Ni 0.00 2.27 16.79", "Al 0.00 8.57 17.10", "Ni 2.02 4.29 17.39", "Al 2.02 10.52 17.66", "Ni 0.00 6.24 17.93", "Al 0.00 12.46 18.22", "Ni 2.02 8.18 18.47", "Al 0.00 3.88 18.75", "Ni 0.00 10.12 19.04", "Al 2.02 5.84 19.32", "Ni 2.02 12.07 19.59", "Al 0.00 7.78 19.86", "Ni 2.02 3.50 20.13", "Al 2.02 9.74 20.43", "Ni 0.00 5.44 20.71", "Al 0.00 11.68 20.96", "Ni 2.02 7.38 21.24", "Al 0.00 3.10 21.52", "Ni 0.00 9.33 21.78", "Al 2.02 5.05 22.08", "Ni 2.02 11.34 22.39", "Al 0.00 7.01 22.61", "Ni 2.02 2.72 22.89", "Al 2.02 8.96 23.16", "Ni 0.00 4.59 23.46", "Al 0.00 10.91 23.64", "Ni 2.02 6.63 23.97", "Al 2.02 12.80 24.49", "Ni 0.00 8.65 24.52", "Al 2.02 4.23 24.82", "Ni 2.02 10.41 25.13", "Al 0.00 6.29 25.25", "Al 2.02 8.04 25.98", "Ni 0.00 4.14 26.16", "Al 0.00 11.24 26.22"]}, "run_times": ["search for the boundary's low forms, on the learned potential NEP89 (in LAMMPS) and the learned potential PET-MAD, 2 runs: 1,019 to 1,023 s each on 16 vCPUs (AMD EPYC).", "r²SCAN relaxation of the bulk, in our DFT code (2 atoms): 13 s on 16 vCPUs (AMD EPYC).", "r²SCAN relaxation of one form of the boundary, with single points of it and of the perfect crystal, in our DFT code, 3 runs (88 to 98 atoms): 243 to 346 s each on 16 vCPUs (AMD EPYC).", "r²SCAN relaxation of one form of the boundary, with single points of it and of the perfect crystal, in our DFT code (192 atoms): 379 s on 32 vCPUs (AMD EPYC).", "r²SCAN single points of the bicrystal and the perfect crystal, in our DFT code, 2 runs (94 to 98 atoms): 1,485 to 2,510 s each on 16 vCPUs (AMD EPYC).", "search for the weakest cut, on the learned potential PET-MAD (94 atoms): 48 s on 16 vCPUs (AMD EPYC).", "r²SCAN relaxation and single point of the cleaved cell, in our DFT code, 2 runs (94 atoms): 613 to 674 s each on 32 vCPUs (AMD EPYC).", "PBEsol relaxation of the bulk, in our DFT code (2 atoms): 12 s on 16 vCPUs (AMD EPYC).", "PBEsol single points of the bicrystal and the perfect crystal, in our DFT code (94 atoms): 610 s on 16 vCPUs (AMD EPYC).", "PBEsol single point of the cleaved cell, in our DFT code (94 atoms): 223 s on 32 vCPUs (AMD EPYC).", "RPBE relaxation of the bulk, in our DFT code (2 atoms): 17 s on 16 vCPUs (AMD EPYC).", "RPBE single points of the bicrystal and the perfect crystal, in our DFT code (94 atoms): 737 s on 16 vCPUs (Intel Xeon).", "RPBE single point of the cleaved cell, in our DFT code (94 atoms): 253 s on 32 vCPUs (AMD EPYC).", "r²SCAN single points of the bicrystal and the perfect crystal, in our DFT code (192 atoms): 1,716 s on 32 vCPUs (Intel Xeon)."]}